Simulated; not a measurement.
{"material": "Pnma Sb₂S₃(100) on I4mm BaSrTi₂O₆(100) [perovskite (110)]", "family": "junctions of semiconductors and insulators", "design": {"substrate": "BaSrTi2O6", "film": "Sb2S3", "fit": 1}, "method": "One abrupt interface between two stoichiometric slabs in vacuum, at 0 K, with the film strained to the substrate. Indices are on the axes of each space group's standard setting. Each crystal was relaxed beforehand in r²SCAN+rVV10 in VASP. The learned potential PET-MAD ranked its faces and endings, and with D3 chose the arrangement, and but for magnetic metals and some other magnets set the film's thinning and inner displacements and each slab's far face, which DFT holds as they are. r²SCAN+rVV10 in our DFT code (PAW, 480 eV, dipole correction) relaxed up to 6 Å on each side of the interface, and the same atoms of each slab alone, for up to three pairs of endings. The values are those of the pair with the highest work of separation less the cost of its two cuts, which is the potential's less what the bare slabs gain in DFT. Band edges are those of the unstrained bulk crystals in HSE06, plus any spin–orbit shift from r²SCAN in VASP, lined up by the atoms' potentials in each slab's middle, and followed to the interface along any field there.", "check_against_measurements": {"summary": "The valence offsets were compared with published measurements on 103 pairs, whatever face was measured, and the conduction offsets on 40, many of them derived from measured gaps. They were 0.91 and 0.93 eV off (root mean square). Half of the valence offsets were within 0.38 eV, but 19 missed by over 1 eV, and the worst by 3.9 eV. Sorted afterwards, those with a face that is said to be made neutral by a partly filled plane, or with a warning of a field, did no better than predicting no change, and those with a gap of over 6 eV were about 1.2 eV off. The work and the dipole are unchecked. About a fifth of the library was added after this comparison: most of its magnets, ordered alloys and semimetals, every crystal of over 24 atoms, and those with Pr, Nd or a noble gas.", "properties": {"valence offset": {"bar": "missed, with a mean error in a change of 0.92 eV, against a bar of 0.35 and 1.76 for predicting no change", "least_change_taken_as_resolved": "0.95 eV"}, "conduction offset": {"bar": "missed, with a mean error in a change of 0.70 eV, against a bar of 0.35 and 1.42 for predicting no change", "least_change_taken_as_resolved": "0.95 eV"}}}, "known_limit": "Our DFT code often warns that a k-mesh, which is shifted off Γ, lacks the crystal's symmetry. For 107 bulk crystals with that warning, the HSE06 gaps were within 0.1 eV of VASP's. Its effect on the slabs is untested.", "warnings": ["BaSrTi₂O₆ is a small ordered cell, which stands for a crystal whose mixed atoms are usually disordered. Its gap and band edges may differ from a random one's by a few tenths of an eV.", "Nothing tests how far the two crystals would react in time, or whether this interface could be grown. Other faces, endings or oxygen contents can give very different values."], "caution": "Some of these results are doubtful; see the notes after them.", "substrate": {"formula": "BaSrTi2O6", "space_group": "I4mm", "lattice_lengths_A": [5.577, 5.577, 7.928], "face": "(100)", "cells_in_the_ending": 1, "outer_planes_before_relaxing": "O₂, BaSrTi₂O₂ at 1.4 Å, O₄ at 2.8 Å (the cut goes through a plane of O₄, and leaves it partly filled, with O₂)", "on_the_relaxed_bare_face": "each element's outermost atom lies at a depth of 0.0 Å for O, 0.9 Å for Ba, 1.1 Å for Sr and 1.2 Å for Ti", "hse06_gap_eV": 3.31, "r2scan_rvv10_gap_without_spin_orbit_coupling_eV": 2.23, "spin_orbit_coupling_included": true, "bare_ionisation_energy_eV": 7.02, "bare_electron_affinity_eV": 3.72}, "film": {"formula": "Sb2S3", "space_group": "Pnma", "lattice_lengths_A": [11.443, 3.839, 11.22], "face": "(100)", "cells_in_the_ending": 1, "outer_planes_before_relaxing": "S, SbS at 0.8 Å, SbS at 1.9 Å, SbS at 2.8 Å", "on_the_relaxed_bare_face": "each element's outermost atom lies at a depth of 0.0 Å for S and 0.7 Å for Sb", "note": "The lattice lengths are the unstrained crystal's, and the bare levels the strained film's.", "hse06_gap_eV": 1.78, "r2scan_rvv10_gap_without_spin_orbit_coupling_eV": 1.47, "spin_orbit_coupling_included": true, "bare_ionisation_energy_eV": 5.81, "bare_electron_affinity_eV": 4.03}, "fit": "2 cells of Sb₂S₃(100) on 2 of BaSrTi₂O₆(100), with [010] along [001], in 88.4 Å² and 220 atoms; the film is strained by +3.3% and −0.6% in the plane and −0.9% along its normal", "values": {"valence_offset_eV": 0.95, "conduction_offset_eV": -0.57, "work_of_separation_J_per_m2": 0.33, "shortest_distance_across_A": 2.66, "interface_dipole_eV": -0.26, "alignment": "straddling (type I), with the lower conduction edge in Sb₂S₃ and the higher valence edge in Sb₂S₃"}, "standard_errors": {}, "definitions": {"valence_offset_eV": "The film's valence edge less the substrate's.", "conduction_offset_eV": "The film's conduction edge less the substrate's.", "work_of_separation_J_per_m2": "The energy to part the interface into two relaxed slabs, with the film still strained.", "shortest_distance_across_A": "The shortest distance between an atom of the substrate and one of the film.", "interface_dipole_eV": "How far joining raises the film's levels against the substrate's, from where a common vacuum level puts them."}, "search": ["the learned potential PET-MAD, with D3's dispersion, relaxed 32 placings, and has a work of separation of 0.38 J/m² for this one", "BaSrTi₂O₆ ends, before relaxing and in one cell of its face, in O₂, BaSrTi₂O₂ at 1.4 Å, O₄ at 2.8 Å (the cut goes through a plane of O₄, and leaves it partly filled, with O₂)", "Sb₂S₃ ends, before relaxing and in one cell of its face, in S, SbS at 0.8 Å, SbS at 1.9 Å, SbS at 2.8 Å", "BaSrTi₂O₆'s indices are on its ordered cell's axes, and its (100) is the (110) face of its parent perovskite"], "other_endings": [], "bonding": "shortest distance across 2.66 Å (Sb–O, the film's atom first); contacts within 1.17 times their covalent radii and 0.7 Å of both atoms' shortest: S–Ti 2.3 per nm² at 2.84–2.88 Å, S–Ba 1.1 per nm² at 3.42 Å, Sb–Sr 1.1 per nm² at 3.83 Å", "structure": {"cell_A": [[0.0, 7.928, 0.0], [-11.154, 0.0, 0.0], [0.0, 0.0, 56.0]], "symbols": "O O Ba Sr Ti Ti O O O O O O Ba Sr Ti Ti O O O O O O Ba Sr Ti Ti O O O O O O Ba Sr Ti Ti O O O O O O Ba Sr Ti Ti O O O O O O Ba Sr Ti Ti O O O O O O Ba Sr Ti Ti O O O O O O Ba Sr Ti Ti O O O O O O Ba Sr Ti Ti O O O O O O Ba Sr Ti Ti O O O O O O Ba Sr Ti Ti O O O O O O Ba Sr Ti Ti O O O O O O Ba Sr Ti Ti O O O O O O Ba Sr Ti Ti O O O O S Sb S S Sb Sb S S Sb S S Sb S S Sb Sb S S Sb S S Sb S S Sb Sb S S Sb S S Sb S S Sb Sb S S Sb S S Sb S S Sb Sb S S Sb S S Sb S S Sb Sb S S Sb S S Sb S S Sb Sb S S Sb S S Sb S S Sb Sb S S Sb S", "substrate_atoms": 140, "positions_from_the_learned_potential_A": [[-4.37, 2.05, 6.89], [-1.24, 5.78, 6.89], [-5.58, 7.88, 7.81], [-5.61, 3.92, 8.06], [-2.54, 5.9, 8.06], [-3.07, 1.96, 8.05], [-2.81, 7.87, 7.93], [-2.77, 3.89, 8.05], [-1.52, 5.95, 9.54], [-4.36, 5.86, 9.24], [-4.08, 1.87, 9.54], [-1.24, 1.91, 9.26], [-2.8, 3.93, 10.81], [-2.78, 7.92, 10.81], [-5.64, 1.98, 10.77], [-5.52, 5.98, 10.77], [-5.59, 3.87, 10.77], [-5.56, 7.84, 10.78], [-4.18, 1.91, 12.18], [-1.4, 1.91, 12.18], [-1.39, 5.87, 12.18], [-4.19, 5.87, 12.18], [-5.58, 7.89, 13.57], [-5.58, 3.95, 13.57], [-2.79, 5.95, 13.57], [-2.79, 1.98, 13.57], [-2.79, 7.84, 13.57], [-2.79, 3.88, 13.57], [-1.39, 5.87, 14.96], [-4.19, 5.87, 14.96], [-4.18, 1.91, 14.97], [-1.4, 1.91, 14.97], [-2.79, 3.93, 16.36], [-2.79, 7.92, 16.36], [-5.58, 1.98, 16.36], [-5.58, 5.95, 16.36], [-5.58, 3.88, 16.36], [-5.58, 7.84, 16.36], [-4.18, 1.91, 17.75], [-1.4, 1.91, 17.75], [-1.39, 5.87, 17.76], [-4.19, 5.87, 17.76], [-5.58, 7.89, 19.15], [-5.58, 3.95, 19.15], [-2.79, 5.95, 19.15], [-2.79, 1.98, 19.15], [-2.79, 7.84, 19.15], [-2.79, 3.88, 19.15], [-1.41, 5.9, 20.59], [-4.19, 5.86, 20.48], [-4.15, 1.89, 20.6], [-1.38, 1.92, 20.5], [-2.78, 3.93, 21.9], [-2.78, 7.88, 21.9], [-5.54, 1.97, 21.93], [-5.65, 5.96, 21.94], [-5.58, 3.87, 21.93], [-5.58, 7.85, 21.94], [-4.38, 1.93, 23.48], [-1.51, 1.86, 23.2], [-1.22, 5.88, 23.48], [-4.07, 5.92, 23.17], [-5.58, 7.81, 24.81], [-5.58, 3.93, 24.6], [-3.05, 5.85, 24.66], [-2.62, 1.91, 24.63], [-2.82, 7.85, 24.73], [-2.81, 3.92, 24.64], [-4.34, 5.76, 25.85], [-1.44, 2.03, 25.91], [-9.95, 2.05, 6.89], [-6.82, 5.78, 6.89], [-0.0, 7.88, 7.81], [-0.03, 3.92, 8.06], [-8.11, 5.9, 8.06], [-8.64, 1.96, 8.05], [-8.38, 7.87, 7.93], [-8.35, 3.89, 8.05], [-7.09, 5.95, 9.54], [-9.94, 5.86, 9.24], [-9.66, 1.87, 9.54], [-6.81, 1.91, 9.26], [-8.38, 3.93, 10.81], [-8.36, 7.92, 10.81], [-0.06, 1.98, 10.77], [-11.1, 5.98, 10.77], [-0.01, 3.87, 10.77], [-11.14, 7.84, 10.78], [-9.76, 1.91, 12.18], [-6.97, 1.91, 12.18], [-6.97, 5.87, 12.18], [-9.76, 5.87, 12.18], [0.0, 7.89, 13.57], [0.0, 3.95, 13.57], [-8.37, 5.95, 13.57], [-8.37, 1.98, 13.57], [-8.37, 7.84, 13.57], [-8.37, 3.88, 13.57], [-6.97, 5.87, 14.96], [-9.76, 5.87, 14.96], [-9.76, 1.91, 14.97], [-6.97, 1.91, 14.97], [-8.37, 3.93, 16.36], [-8.37, 7.92, 16.36], [0.0, 1.98, 16.36], [0.0, 5.95, 16.36], [0.0, 3.88, 16.36], [0.0, 7.84, 16.36], [-9.76, 1.91, 17.75], [-6.97, 1.91, 17.75], [-6.97, 5.87, 17.76], [-9.76, 5.87, 17.76], [0.0, 7.89, 19.15], [0.0, 3.95, 19.15], [-8.37, 5.95, 19.15], [-8.37, 1.98, 19.15], [-8.37, 7.84, 19.15], [-8.37, 3.88, 19.15], [-6.98, 5.88, 20.57], [-9.77, 5.86, 20.47], [-9.72, 1.9, 20.61], [-6.94, 1.93, 20.48], [-8.37, 3.94, 21.92], [-8.39, 7.88, 21.94], [-11.09, 1.98, 21.96], [-0.05, 5.98, 22.0], [-0.01, 3.87, 21.96], [-11.15, 7.86, 21.95], [-9.93, 1.96, 23.5], [-7.13, 1.87, 23.15], [-6.8, 5.88, 23.42], [-9.59, 5.96, 23.12], [-0.03, 0.03, 24.98], [-0.11, 3.83, 24.75], [-8.7, 5.86, 24.74], [-8.11, 1.94, 24.69], [-8.39, 7.89, 24.77], [-8.33, 3.95, 24.72], [-10.18, 5.75, 25.64], [-6.68, 2.02, 25.75], [-3.0, 4.16, 49.11], [-1.39, 2.17, 48.46], [-5.82, 2.18, 48.34], [-10.66, 4.16, 47.36], [-4.75, 4.16, 47.17], [-8.51, 2.17, 46.54], [-2.24, 2.18, 46.18], [-7.21, 4.16, 45.51], [-0.53, 4.14, 45.13], [-9.94, 2.17, 44.48], [-4.43, 4.14, 43.47], [-6.15, 2.13, 42.83], [-1.68, 2.18, 42.53], [-7.9, 4.15, 41.74], [-2.89, 4.16, 41.46], [-10.17, 2.14, 40.85], [-5.17, 2.16, 40.57], [-0.23, 4.13, 39.78], [-6.92, 4.17, 39.48], [-8.63, 2.15, 38.84], [-3.06, 4.14, 37.8], [-1.34, 2.2, 37.17], [-5.8, 2.14, 36.87], [-10.74, 4.14, 36.06], [-4.6, 4.12, 35.79], [-8.48, 2.17, 35.18], [-2.31, 2.16, 34.9], [-7.25, 4.15, 34.11], [-0.57, 4.1, 33.8], [-10.01, 2.16, 33.17], [-4.4, 4.25, 32.2], [-6.33, 2.19, 31.46], [-1.76, 2.11, 31.16], [-7.87, 4.05, 30.36], [-3.12, 4.04, 30.1], [-10.46, 2.13, 29.37], [-5.0, 2.24, 29.36], [-0.39, 4.15, 28.23], [-6.76, 4.41, 28.22], [-8.91, 2.09, 27.41], [-3.0, 0.2, 49.11], [-1.39, 6.14, 48.46], [-5.82, 6.14, 48.34], [-10.66, 0.2, 47.36], [-4.75, 0.19, 47.17], [-8.51, 6.13, 46.54], [-2.24, 6.14, 46.18], [-7.21, 0.19, 45.51], [-0.53, 0.17, 45.13], [-9.94, 6.14, 44.48], [-4.43, 0.18, 43.47], [-6.15, 6.09, 42.83], [-1.68, 6.14, 42.53], [-7.9, 0.19, 41.74], [-2.89, 0.19, 41.46], [-10.17, 6.11, 40.85], [-5.17, 6.12, 40.57], [-0.23, 0.17, 39.78], [-6.92, 0.21, 39.48], [-8.63, 6.12, 38.84], [-3.06, 0.18, 37.8], [-1.34, 6.16, 37.17], [-5.8, 6.1, 36.87], [-10.74, 0.17, 36.06], [-4.6, 0.15, 35.79], [-8.48, 6.13, 35.18], [-2.31, 6.12, 34.9], [-7.25, 0.19, 34.11], [-0.57, 0.14, 33.8], [-10.01, 6.12, 33.17], [-4.41, 0.09, 32.14], [-6.06, 6.16, 31.57], [-1.6, 6.15, 31.13], [-7.86, 0.32, 30.4], [-2.96, 0.21, 30.09], [-10.69, 6.06, 29.63], [-5.13, 6.08, 29.25], [-0.45, 0.05, 28.31], [-7.12, 0.47, 28.06], [-8.29, 6.24, 27.53]], "relaxed_positions_A": [[-4.37, 2.05, 6.89], [-1.24, 5.78, 6.89], [-5.58, 7.88, 7.81], [-5.61, 3.92, 8.06], [-2.54, 5.9, 8.06], [-3.07, 1.96, 8.05], [-2.81, 7.87, 7.93], [-2.77, 3.89, 8.05], [-1.52, 5.95, 9.54], [-4.36, 5.86, 9.24], [-4.08, 1.87, 9.54], [-1.24, 1.91, 9.26], [-2.8, 3.93, 10.81], [-2.78, 7.92, 10.81], [-5.64, 1.98, 10.77], [-5.52, 5.98, 10.77], [-5.59, 3.87, 10.77], [-5.56, 7.84, 10.78], [-4.18, 1.91, 12.18], [-1.4, 1.91, 12.18], [-1.39, 5.87, 12.18], [-4.19, 5.87, 12.18], [-5.58, 7.89, 13.57], [-5.58, 3.95, 13.57], [-2.79, 5.95, 13.57], [-2.79, 1.98, 13.57], [-2.79, 7.84, 13.57], [-2.79, 3.88, 13.57], [-1.39, 5.87, 14.96], [-4.19, 5.87, 14.96], [-4.18, 1.91, 14.97], [-1.4, 1.91, 14.97], [-2.79, 3.93, 16.36], [-2.79, 7.92, 16.36], [-5.58, 1.98, 16.36], [-5.58, 5.95, 16.36], [-5.58, 3.88, 16.36], [-5.58, 7.84, 16.36], [-4.18, 1.91, 17.75], [-1.4, 1.91, 17.75], [-1.39, 5.87, 17.76], [-4.19, 5.87, 17.76], [-5.58, 7.89, 19.15], [-5.58, 3.95, 19.15], [-2.79, 5.95, 19.15], [-2.79, 1.98, 19.15], [-2.79, 7.84, 19.15], [-2.79, 3.88, 19.15], [-1.42, 5.9, 20.59], [-4.2, 5.86, 20.49], [-4.15, 1.89, 20.6], [-1.38, 1.92, 20.51], [-2.78, 3.93, 21.91], [-2.79, 7.87, 21.91], [-5.54, 1.96, 21.92], [-5.65, 5.95, 21.94], [-5.58, 3.87, 21.93], [-5.58, 7.85, 21.94], [-4.38, 1.93, 23.48], [-1.51, 1.86, 23.21], [-1.23, 5.86, 23.47], [-4.08, 5.92, 23.18], [-5.59, 7.82, 24.77], [-5.6, 3.91, 24.6], [-3.07, 5.85, 24.68], [-2.62, 1.91, 24.65], [-2.83, 7.84, 24.75], [-2.83, 3.91, 24.66], [-4.38, 5.75, 25.85], [-1.42, 2.02, 25.92], [-9.95, 2.05, 6.89], [-6.82, 5.78, 6.89], [-0.0, 7.88, 7.81], [-0.03, 3.92, 8.06], [-8.11, 5.9, 8.06], [-8.64, 1.96, 8.05], [-8.38, 7.87, 7.93], [-8.35, 3.89, 8.05], [-7.09, 5.95, 9.54], [-9.94, 5.86, 9.24], [-9.66, 1.87, 9.54], [-6.81, 1.91, 9.26], [-8.38, 3.93, 10.81], [-8.36, 7.92, 10.81], [-0.06, 1.98, 10.77], [-11.1, 5.98, 10.77], [-0.01, 3.87, 10.77], [-11.14, 7.84, 10.78], [-9.76, 1.91, 12.18], [-6.97, 1.91, 12.18], [-6.97, 5.87, 12.18], [-9.76, 5.87, 12.18], [0.0, 7.89, 13.57], [0.0, 3.95, 13.57], [-8.37, 5.95, 13.57], [-8.37, 1.98, 13.57], [-8.37, 7.84, 13.57], [-8.37, 3.88, 13.57], [-6.97, 5.87, 14.96], [-9.76, 5.87, 14.96], [-9.76, 1.91, 14.97], [-6.97, 1.91, 14.97], [-8.37, 3.93, 16.36], [-8.37, 7.92, 16.36], [0.0, 1.98, 16.36], [0.0, 5.95, 16.36], [0.0, 3.88, 16.36], [0.0, 7.84, 16.36], [-9.76, 1.91, 17.75], [-6.97, 1.91, 17.75], [-6.97, 5.87, 17.76], [-9.76, 5.87, 17.76], [0.0, 7.89, 19.15], [0.0, 3.95, 19.15], [-8.37, 5.95, 19.15], [-8.37, 1.98, 19.15], [-8.37, 7.84, 19.15], [-8.37, 3.88, 19.15], [-6.99, 5.89, 20.57], [-9.78, 5.86, 20.48], [-9.73, 1.89, 20.62], [-6.95, 1.92, 20.49], [-8.38, 3.93, 21.92], [-8.39, 7.87, 21.93], [-11.11, 1.98, 21.95], [-0.05, 5.97, 21.99], [-0.01, 3.87, 21.95], [-11.16, 7.86, 21.96], [-9.93, 1.97, 23.51], [-7.13, 1.86, 23.17], [-6.81, 5.87, 23.42], [-9.6, 5.95, 23.13], [-0.05, 0.01, 24.93], [-0.12, 3.83, 24.72], [-8.71, 5.84, 24.74], [-8.15, 1.91, 24.66], [-8.41, 7.9, 24.76], [-8.33, 3.94, 24.73], [-10.19, 5.73, 25.65], [-6.72, 1.98, 25.78], [-2.95, 4.21, 49.15], [-1.34, 2.22, 48.49], [-5.76, 2.23, 48.38], [-10.61, 4.21, 47.4], [-4.7, 4.21, 47.21], [-8.46, 2.22, 46.57], [-2.19, 2.23, 46.22], [-7.16, 4.2, 45.54], [-0.47, 4.19, 45.16], [-9.89, 2.22, 44.52], [-4.38, 4.19, 43.5], [-6.09, 2.18, 42.86], [-1.63, 2.23, 42.57], [-7.84, 4.2, 41.77], [-2.84, 4.2, 41.49], [-10.11, 2.19, 40.89], [-5.11, 2.2, 40.6], [-0.18, 4.18, 39.81], [-6.86, 4.22, 39.51], [-8.58, 2.2, 38.88], [-3.0, 4.19, 37.83], [-1.29, 2.25, 37.2], [-5.75, 2.19, 36.91], [-10.69, 4.18, 36.1], [-4.54, 4.17, 35.82], [-8.42, 2.22, 35.21], [-2.26, 2.21, 34.94], [-7.2, 4.2, 34.14], [-0.52, 4.15, 33.84], [-9.96, 2.21, 33.2], [-4.33, 4.3, 32.28], [-6.31, 2.19, 31.45], [-1.69, 2.17, 31.24], [-7.81, 4.12, 30.39], [-3.06, 4.08, 30.17], [-10.37, 2.17, 29.42], [-4.92, 2.3, 29.39], [-0.34, 4.19, 28.29], [-6.7, 4.48, 28.22], [-8.88, 2.19, 27.44], [-2.95, 0.25, 49.15], [-1.34, 6.19, 48.49], [-5.76, 6.19, 48.38], [-10.61, 0.24, 47.4], [-4.7, 0.24, 47.21], [-8.46, 6.18, 46.57], [-2.19, 6.19, 46.22], [-7.16, 0.24, 45.54], [-0.47, 0.22, 45.16], [-9.89, 6.18, 44.52], [-4.38, 0.23, 43.5], [-6.09, 6.14, 42.86], [-1.63, 6.19, 42.57], [-7.84, 0.23, 41.77], [-2.84, 0.24, 41.49], [-10.11, 6.16, 40.89], [-5.11, 6.17, 40.6], [-0.18, 0.21, 39.81], [-6.86, 0.25, 39.51], [-8.58, 6.17, 38.88], [-3.0, 0.23, 37.83], [-1.29, 6.21, 37.2], [-5.75, 6.15, 36.91], [-10.69, 0.22, 36.1], [-4.54, 0.2, 35.82], [-8.42, 6.18, 35.21], [-2.26, 6.17, 34.94], [-7.2, 0.24, 34.14], [-0.52, 0.18, 33.84], [-9.96, 6.17, 33.2], [-4.36, 0.13, 32.18], [-5.99, 6.16, 31.62], [-1.51, 6.23, 31.2], [-7.81, 0.38, 30.39], [-2.88, 0.26, 30.16], [-10.61, 6.11, 29.64], [-5.07, 6.13, 29.3], [-0.38, 0.1, 28.33], [-7.07, 0.57, 28.01], [-8.23, 6.3, 27.49]], "largest_force_eV_per_A": 0.063}, "notes_on_the_results": {"warnings": ["BaSrTi₂O₆'s bare levels, and so the dipole, are those of its partly filled plane, and may be far from a real surface's. So may the line-up, where the crystals hardly bond."]}, "run_times": ["structure search with the learned potential PET-MAD and D3 (220 atoms): 636 s on 16 vCPUs (AMD EPYC).", "r²SCAN+rVV10 potentials and edges of a bulk crystal in our DFT code, 2 runs (10 to 20 atoms): 6 to 10 s each on 16 vCPUs (AMD EPYC).", "HSE06 band edges of a bulk crystal in our DFT code, 2 runs (10 to 20 atoms): 11 to 18 s each on 16 vCPUs (AMD EPYC).", "r²SCAN+rVV10 relaxation of a slab in our DFT code, 3 runs (80 to 220 atoms): 66 to 935 s each on 16 vCPUs (AMD EPYC, Intel Xeon).", "r²SCAN+rVV10 single point of a slab in our DFT code, 3 runs (80 to 220 atoms): 42 to 657 s each on 16 vCPUs (AMD EPYC, Intel Xeon)."]}